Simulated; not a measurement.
{"material": "P6₄22 TaSi₂(0001) on P-4m2 InGaAs₂(100) [zincblende (110)]", "family": "metals on semiconductors and insulators", "design": {"substrate": "InGaAs2", "film": "TaSi2", "fit": 1}, "method": "One abrupt interface between two stoichiometric slabs in vacuum, at 0 K, with the film strained to the substrate. Indices are on the axes of each space group's standard setting. Each crystal was relaxed beforehand in r²SCAN+rVV10 in VASP. The learned potential PET-MAD ranked its faces and endings, and with D3 chose the arrangement, and but for magnetic metals and some other magnets set the film's thinning and inner displacements and each slab's far face, which DFT holds as they are. r²SCAN+rVV10 in our DFT code (PAW, 480 eV, dipole correction) relaxed up to 6 Å on each side of the interface, and the same atoms of each slab alone, for up to three pairs of endings. The values are those of the pair with the highest work of separation less the cost of its two cuts, which is the potential's less what the bare slabs gain in DFT. Band edges are those of the unstrained bulk crystals in HSE06, plus any spin–orbit shift from r²SCAN in VASP, lined up by the atoms' potentials in each slab's middle, and followed to the interface along any field there.", "check_against_measurements": {"summary": "The barriers were compared with published measurements on 249 pairs, whatever face was measured and with a pair's two barriers related by its measured gap, and were 0.45 eV off for electrons and 0.53 for holes (root mean square), with the largest misses on wide gaps. Their differences between two substrates under one metal beat predicting none, though for electrons only narrowly without the gaps of over 5 eV, but those between two metals on one substrate didn't: they were 0.44 eV off against 0.38, though 70% of those measured at 0.2 eV or more had the right sign. The works were compared with those of 62 pairs, mostly from liquid drops on ceramics or glass and then raised by 28% (the median by which the solid metals' calculated surface energies exceed their liquids' measured surface tensions), and were 0.76 J/m² too high on average, most of all on nitrides, SiC and diamond, and their differences were worse than predicting none (1.04 against 0.54 J/m²). The dipole is unchecked. Where two metals' barriers were calculated to differ by 0.65 eV or more, the measured difference was typically a third of that, so a ranking of metals is the calculation's, and may not hold in real contacts. The 25 electron barriers that were calculated at 0.6 eV or less, with 1.5 eV or more for holes, were 0.5 eV too low on average. About a fifth of the library was added after this comparison: most of its magnets, ordered alloys and semimetals, every crystal of over 24 atoms, and those with Pr, Nd or a noble gas. Eleven electron barriers with those metals, seven of them Cr's, were then 0.77 eV off, or 0.43 without Cr on BN, which was 2.2 eV too low. Three more were stopped unfinished.", "properties": {"electron barrier": {"bar": "missed, with an error in a change of substrate of 0.63 eV, against a bar of 0.40 and 1.31 for predicting no change", "least_change_taken_as_resolved": "0.65 eV"}, "hole barrier": {"bar": "missed, with an error in a change of substrate of 0.80 eV, against a bar of 0.40 and 1.71 for predicting no change", "least_change_taken_as_resolved": "0.8 eV"}}, "failed": {"a barrier's change between two metals on one substrate": "an error of 0.44 eV, against a bar of 0.40 and 0.38 for predicting no change", "work of separation": "an error in a change of 1.04 J/m², against a bar of 0.45 and 0.54 for predicting no change"}}, "known_limit": "Against measurements of liquid metals on crystals with a gap, this method's works of separation did worse than predicting no change. They are those of ideal, clean faces, and can be many times the measured ones, above all on diamond, SiC and nitrides.", "warnings": ["Under this face, InGaAs₂'s ordered cell has planes with unlike shares of In and Ga, where a random alloy's are alike. So its bare levels and the values belong to this ordering and ending, and needn't be the alloy's.", "InGaAs₂ is a small ordered cell, which stands for a crystal whose mixed atoms are usually disordered. Its gap and band edges may differ from a random one's by a few tenths of an eV.", "Nothing tests how far the two crystals would react in time, or whether this interface could be grown. Other faces, endings or oxygen contents can give very different values."], "caution": "Some of these results are doubtful; see the notes after them.", "substrate": {"formula": "InGaAs2", "space_group": "P-4m2", "lattice_lengths_A": [4.129, 4.129, 5.929], "face": "(100)", "cells_in_the_ending": 1, "outer_planes_before_relaxing": "InAs, GaAs at 2.1 Å", "on_the_relaxed_bare_face": "each element's outermost atom lies at a depth of 0.0 Å for As, 0.6 Å for In and 2.2 Å for Ga", "hse06_gap_eV": 0.56, "r2scan_rvv10_gap_without_spin_orbit_coupling_eV": 0.33, "spin_orbit_coupling_included": true, "bare_ionisation_energy_eV": 4.94, "bare_electron_affinity_eV": 4.38}, "film": {"formula": "TaSi2", "space_group": "P6_422", "lattice_lengths_A": [4.767, 4.767, 6.553], "face": "(0001)", "cells_in_the_ending": 1, "outer_planes_before_relaxing": "TaSi₂, TaSi₂ at 2.2 Å", "on_the_relaxed_bare_face": "each element's outermost atom lies at a depth of 0.0 Å for Si and 0.2 Å for Ta", "note": "The lattice lengths are the unstrained crystal's, and the bare levels the strained film's.", "bare_work_function_eV": 4.26}, "fit": "5 cells of TaSi₂(0001) on 4 of InGaAs₂(100), with [1-100] along [010], in 97.9 Å² and 186 atoms; the film is strained by +0.0% and −0.5% in the plane and +0.3% along its normal", "values": {"electron_barrier_eV": -0.1, "hole_barrier_eV": 0.66, "work_of_separation_J_per_m2": 1.59, "shortest_distance_across_A": 2.35, "interface_dipole_eV": -0.03}, "standard_errors": {"work_of_separation_J_per_m2": 0.01, "electron_barrier_eV": 0.2, "hole_barrier_eV": 0.2, "interface_dipole_eV": 0.25, "shortest_distance_across_A": 0.01}, "definitions": {"electron_barrier_eV": "The substrate's conduction edge less the Fermi level.", "hole_barrier_eV": "The Fermi level less the substrate's valence edge.", "work_of_separation_J_per_m2": "The energy to part the interface into two relaxed slabs, with the film still strained.", "shortest_distance_across_A": "The shortest distance between an atom of the substrate and one of the film.", "interface_dipole_eV": "How far joining raises the film's levels against the substrate's, from where a common vacuum level puts them.", "standard_errors": "Rough allowances for tied endings, a field in a slab, charge in r²SCAN's bands or a semimetal's gap on the k-mesh. They aren't statistical, and leave out the method's own error."}, "search": ["the learned potential PET-MAD, with D3's dispersion, relaxed 32 placings of 2 pairs of endings, and has a work of separation of 1.64 J/m² for this one", "InGaAs₂ ends, before relaxing and in one cell of its face, in InAs, GaAs at 2.1 Å", "TaSi₂ ends, before relaxing and in one cell of its face, in TaSi₂, TaSi₂ at 2.2 Å", "InGaAs₂'s indices are on its ordered cell's axes, and its (100) is the (110) face of its parent zincblende", "TaSi₂ is chiral, and the search may have laid it in either hand"], "other_endings": ["in the same DFT with InGaAs₂ ending in GaAs, InAs at 2.1 Å, which ranks 0.01 J/m² behind: electron barrier −0.03 eV, hole barrier 0.59 eV, dipole −0.34 eV and work of separation 1.58 J/m², with a bare ionisation energy of 5.18 eV for InGaAs₂ and Si–As nearest across (its joined cell's furthest atom, of Ga, moved 0.87 Å; less sure, for charge in r²SCAN's own bands and a negative barrier)", "another pair of endings ties with the first, in this ranking or in the potential's alone, so its values could have come first"], "bonding": "shortest distance across 2.35 Å (Si–As, the film's atom first); contacts within 1.17 times their covalent radii and 0.7 Å of both atoms' shortest: Si–As 2.0 per nm² at 2.35 Å, Ta–As 5.1 per nm² at 2.55–2.99 Å, Si–In 7.1 per nm² at 2.61–2.93 Å, Ta–In 4.1 per nm² at 2.93–3.18 Å", "structure": {"cell_A": [[-8.257, 0.0, 0.0], [-4.129, -11.858, 0.0], [0.0, 0.0, 50.4]], "symbols": "Ga As In As Ga As In As Ga As In As Ga As In As Ga As In As Ga As In As Ga As In As Ga As In As Ga As In As Ga As In As Ga As In As Ga As In As Ga As In As Ga As In As Ga As In As Ga As In As Ga As In As Ga As In As Ga As In As Ga As In As Ga As In As Ga As In As Ga As In As Ga As In As Ta Si Si Ta Si Si Ta Si Si Ta Si Si Ta Si Si Ta Si Si Ta Si Si Ta Si Si Ta Si Si Ta Si Si Ta Si Si Ta Si Si Ta Si Si Ta Si Si Ta Si Si Ta Si Si Ta Si Si Ta Si Si Ta Si Si Ta Si Si Ta Si Si Ta Si Si Ta Si Si Ta Si Si Ta Si Si Ta Si Si Ta Si Si Ta Si Si Ta Si Si Ta Si Si", "substrate_atoms": 96, "positions_from_the_learned_potential_A": [[-6.2, -3.36, 7.78], [-8.26, -4.46, 7.02], [-8.26, -5.9, 9.25], [-6.19, -1.58, 9.45], [-6.19, -2.98, 11.49], [-8.26, -4.36, 11.42], [-8.26, -5.93, 13.52], [-6.19, -1.6, 13.52], [-6.19, -2.96, 15.59], [-8.26, -4.33, 15.59], [-8.26, -5.93, 17.65], [-6.19, -1.6, 17.65], [-6.19, -2.96, 19.72], [-8.26, -4.33, 19.72], [-8.26, -5.93, 21.78], [-6.19, -1.6, 21.78], [-6.19, -2.96, 23.84], [-8.26, -4.33, 23.84], [-8.24, -5.9, 25.93], [-6.19, -1.62, 25.94], [-6.2, -3.05, 27.93], [-8.27, -4.32, 28.06], [-7.98, -5.96, 30.09], [-6.24, -2.47, 30.74], [-2.07, -3.36, 7.78], [-4.13, -4.46, 7.02], [-4.13, -5.9, 9.25], [-2.07, -1.58, 9.45], [-2.06, -2.98, 11.49], [-4.13, -4.36, 11.42], [-4.13, -5.93, 13.52], [-2.06, -1.6, 13.52], [-2.06, -2.96, 15.59], [-4.13, -4.33, 15.59], [-4.13, -5.93, 17.65], [-2.06, -1.6, 17.65], [-2.06, -2.96, 19.72], [-4.13, -4.33, 19.72], [-4.13, -5.93, 21.78], [-2.06, -1.6, 21.78], [-2.06, -2.96, 23.84], [-4.13, -4.33, 23.84], [-4.15, -5.88, 25.93], [-2.06, -1.63, 25.93], [-2.08, -2.9, 28.08], [-4.13, -4.32, 28.07], [-4.38, -5.99, 30.1], [-2.1, -1.43, 30.0], [-6.2, -9.29, 7.78], [-8.26, -10.39, 7.02], [-8.26, -11.83, 9.25], [-6.19, -7.51, 9.45], [-6.19, -8.91, 11.49], [-8.26, -10.29, 11.42], [-4.13, 0.0, 13.52], [-6.19, -7.53, 13.52], [-6.19, -8.89, 15.59], [-8.26, -10.26, 15.59], [-4.13, 0.0, 17.65], [-6.19, -7.53, 17.65], [-6.19, -8.89, 19.72], [-8.26, -10.26, 19.72], [-4.13, 0.0, 21.78], [-6.19, -7.53, 21.78], [-6.19, -8.89, 23.84], [-8.26, -10.26, 23.84], [-4.12, -0.04, 25.88], [-6.19, -7.51, 25.91], [-6.16, -9.0, 27.86], [-8.31, -10.2, 27.87], [-8.45, -11.51, 30.08], [-6.17, -8.07, 30.08], [-10.33, -9.29, 7.78], [-4.13, -10.39, 7.02], [-4.13, -11.83, 9.25], [-10.32, -7.51, 9.45], [-10.32, -8.91, 11.49], [-4.13, -10.29, 11.42], [0.0, 0.0, 13.52], [-10.32, -7.53, 13.52], [-10.32, -8.89, 15.59], [-4.13, -10.26, 15.59], [0.0, 0.0, 17.65], [-10.32, -7.53, 17.65], [-10.32, -8.89, 19.72], [-4.13, -10.26, 19.72], [0.0, 0.0, 21.78], [-10.32, -7.53, 21.78], [-10.32, -8.89, 23.84], [-4.13, -10.26, 23.84], [-8.26, -0.03, 25.87], [-10.33, -7.45, 25.85], [-10.33, -8.79, 27.89], [-4.04, -10.24, 27.9], [-12.21, -11.73, 30.04], [-10.3, -7.32, 29.86], [-10.4, -9.45, 43.28], [-3.49, -7.05, 43.38], [-9.06, -11.85, 43.38], [-8.34, -10.64, 41.18], [-11.16, -10.64, 41.18], [-9.65, -8.26, 41.18], [-10.41, -11.82, 39.01], [-3.55, -9.5, 39.01], [-9.01, -9.4, 39.01], [-10.41, -9.46, 36.81], [-3.55, -7.01, 36.83], [-4.88, -0.03, 36.83], [-8.34, -10.63, 34.69], [-11.15, -10.65, 34.6], [-9.65, -8.27, 34.63], [-10.37, -11.83, 32.39], [-3.46, -9.46, 32.44], [-9.04, -9.43, 32.43], [-6.27, -11.82, 43.28], [-7.62, -9.42, 43.38], [-9.06, -2.37, 43.38], [-8.34, -1.15, 41.18], [-2.9, -1.15, 41.18], [-5.52, -10.63, 41.18], [-2.15, -2.34, 39.01], [-3.55, -0.01, 39.01], [-4.88, -11.77, 39.01], [-6.28, -11.82, 36.83], [-7.69, -9.39, 36.85], [-9.0, -2.39, 36.84], [-8.33, -1.14, 34.68], [-2.9, -1.16, 34.7], [-5.52, -10.59, 34.68], [-2.14, -2.3, 32.52], [-7.57, -11.82, 32.57], [-4.97, -11.75, 32.55], [-2.15, -4.71, 43.28], [-3.49, -2.3, 43.38], [-9.06, -7.11, 43.38], [-8.34, -5.89, 41.18], [-2.9, -5.89, 41.18], [-1.39, -3.52, 41.18], [-10.41, -7.08, 39.01], [-3.55, -4.76, 39.01], [-9.01, -4.65, 39.01], [-2.15, -4.71, 36.82], [-3.56, -2.29, 36.84], [-9.0, -7.14, 36.84], [-8.36, -5.88, 34.7], [-2.91, -5.89, 34.63], [-1.4, -3.51, 34.67], [-10.4, -7.1, 32.44], [-3.44, -4.64, 32.42], [-9.08, -4.67, 32.46], [-6.27, -2.33, 43.28], [-11.74, -11.79, 43.38], [-4.94, -4.74, 43.38], [-4.21, -3.52, 41.18], [-7.03, -3.52, 41.18], [-5.52, -1.15, 41.18], [-6.28, -4.71, 39.01], [-7.68, -2.38, 39.01], [-4.88, -2.28, 39.01], [-6.28, -2.34, 36.81], [-11.81, -11.76, 36.83], [-4.87, -4.76, 36.84], [-4.22, -3.53, 34.67], [-7.02, -3.54, 34.64], [-5.54, -1.12, 34.62], [-6.31, -4.75, 32.5], [-7.83, -2.47, 32.5], [-4.7, -2.22, 32.49], [-6.27, -7.08, 43.28], [-7.62, -4.68, 43.38], [-4.94, -9.48, 43.38], [-4.21, -8.26, 41.18], [-7.03, -8.26, 41.18], [-5.52, -5.89, 41.18], [-6.28, -9.45, 39.01], [-7.68, -7.13, 39.01], [-4.88, -7.03, 39.01], [-6.28, -7.08, 36.83], [-7.68, -4.64, 36.84], [-4.86, -9.5, 36.85], [-4.19, -8.27, 34.7], [-7.03, -8.3, 34.68], [-5.53, -5.87, 34.69], [-6.28, -9.42, 32.46], [-7.63, -7.14, 32.59], [-4.99, -7.06, 32.61]], "relaxed_positions_A": [[-6.2, -3.36, 7.78], [-8.26, -4.46, 7.02], [-8.26, -5.9, 9.25], [-6.19, -1.58, 9.45], [-6.19, -2.98, 11.49], [-8.26, -4.36, 11.42], [-8.26, -5.93, 13.52], [-6.19, -1.6, 13.52], [-6.19, -2.96, 15.59], [-8.26, -4.33, 15.59], [-8.26, -5.93, 17.65], [-6.19, -1.6, 17.65], [-6.19, -2.96, 19.72], [-8.26, -4.33, 19.72], [-8.26, -5.93, 21.78], [-6.19, -1.6, 21.78], [-6.19, -2.96, 23.84], [-8.26, -4.33, 23.84], [-8.24, -5.88, 25.95], [-6.21, -1.61, 25.91], [-6.22, -3.1, 27.87], [-8.3, -4.35, 28.1], [-8.04, -6.01, 30.16], [-6.24, -2.46, 30.75], [-2.07, -3.36, 7.78], [-4.13, -4.46, 7.02], [-4.13, -5.9, 9.25], [-2.07, -1.58, 9.45], [-2.06, -2.98, 11.49], [-4.13, -4.36, 11.42], [-4.13, -5.93, 13.52], [-2.06, -1.6, 13.52], [-2.06, -2.96, 15.59], [-4.13, -4.33, 15.59], [-4.13, -5.93, 17.65], [-2.06, -1.6, 17.65], [-2.06, -2.96, 19.72], [-4.13, -4.33, 19.72], [-4.13, -5.93, 21.78], [-2.06, -1.6, 21.78], [-2.06, -2.96, 23.84], [-4.13, -4.33, 23.84], [-4.15, -5.87, 25.95], [-2.07, -1.64, 25.93], [-2.06, -2.84, 28.13], [-4.12, -4.29, 28.06], [-4.58, -5.85, 30.15], [-2.04, -1.34, 30.04], [-6.2, -9.29, 7.78], [-8.26, -10.39, 7.02], [-8.26, -11.83, 9.25], [-6.19, -7.51, 9.45], [-6.19, -8.91, 11.49], [-8.26, -10.29, 11.42], [-4.13, 0.0, 13.52], [-6.19, -7.53, 13.52], [-6.19, -8.89, 15.59], [-8.26, -10.26, 15.59], [-4.13, 0.0, 17.65], [-6.19, -7.53, 17.65], [-6.19, -8.89, 19.72], [-8.26, -10.26, 19.72], [-4.13, 0.0, 21.78], [-6.19, -7.53, 21.78], [-6.19, -8.89, 23.84], [-8.26, -10.26, 23.84], [-4.13, -0.05, 25.9], [-6.19, -7.5, 25.89], [-6.18, -8.99, 27.84], [-8.34, -10.18, 27.85], [-8.37, -11.26, 30.17], [-6.21, -8.15, 30.1], [-10.33, -9.29, 7.78], [-4.13, -10.39, 7.02], [-4.13, -11.83, 9.25], [-10.32, -7.51, 9.45], [-10.32, -8.91, 11.49], [-4.13, -10.29, 11.42], [0.0, 0.0, 13.52], [-10.32, -7.53, 13.52], [-10.32, -8.89, 15.59], [-4.13, -10.26, 15.59], [0.0, 0.0, 17.65], [-10.32, -7.53, 17.65], [-10.32, -8.89, 19.72], [-4.13, -10.26, 19.72], [0.0, 0.0, 21.78], [-10.32, -7.53, 21.78], [-10.32, -8.89, 23.84], [-4.13, -10.26, 23.84], [-8.27, -0.03, 25.88], [-10.33, -7.43, 25.83], [-10.36, -8.77, 27.86], [-4.06, -10.24, 27.89], [-12.09, -11.67, 30.05], [-10.46, -7.32, 29.86], [-10.39, -9.48, 43.33], [-3.48, -7.08, 43.44], [-9.05, -11.88, 43.44], [-8.33, -10.67, 41.23], [-11.15, -10.67, 41.24], [-9.64, -8.29, 41.23], [-10.4, -11.85, 39.07], [-3.54, -9.53, 39.07], [-8.99, -9.43, 39.06], [-10.4, -9.48, 36.87], [-3.55, -7.03, 36.88], [-4.86, -0.05, 36.87], [-8.35, -10.65, 34.7], [-11.14, -10.66, 34.62], [-9.66, -8.27, 34.64], [-10.36, -11.83, 32.41], [-3.47, -9.44, 32.45], [-9.02, -9.47, 32.41], [-6.26, -11.85, 43.33], [-7.6, -9.45, 43.44], [-9.05, -2.4, 43.44], [-8.33, -1.18, 41.23], [-2.89, -1.18, 41.24], [-5.51, -10.66, 41.23], [-2.14, -2.37, 39.07], [-3.54, -0.04, 39.07], [-4.87, -11.8, 39.06], [-6.27, -11.85, 36.89], [-7.69, -9.42, 36.89], [-8.98, -2.42, 36.87], [-8.32, -1.18, 34.67], [-2.89, -1.2, 34.73], [-5.51, -10.64, 34.69], [-2.12, -2.33, 32.58], [-7.54, -11.86, 32.57], [-4.97, -11.78, 32.53], [-2.14, -4.74, 43.33], [-3.48, -2.33, 43.44], [-9.05, -7.14, 43.44], [-8.33, -5.92, 41.23], [-2.89, -5.92, 41.24], [-1.38, -3.55, 41.23], [-10.4, -7.11, 39.07], [-3.54, -4.79, 39.07], [-8.99, -4.68, 39.06], [-2.14, -4.73, 36.88], [-3.55, -2.3, 36.88], [-8.98, -7.18, 36.87], [-8.33, -5.92, 34.71], [-2.89, -5.93, 34.66], [-1.39, -3.55, 34.7], [-10.39, -7.09, 32.39], [-3.41, -4.64, 32.43], [-9.06, -4.7, 32.48], [-6.26, -2.36, 43.33], [-11.73, -11.82, 43.44], [-4.92, -4.77, 43.44], [-4.2, -3.55, 41.23], [-7.02, -3.55, 41.24], [-5.51, -1.18, 41.23], [-6.27, -4.74, 39.07], [-7.67, -2.41, 39.07], [-4.87, -2.31, 39.06], [-6.27, -2.36, 36.85], [-11.8, -11.79, 36.86], [-4.86, -4.79, 36.88], [-4.22, -3.56, 34.7], [-7.0, -3.57, 34.65], [-5.53, -1.16, 34.62], [-6.29, -4.76, 32.5], [-7.84, -2.55, 32.48], [-4.65, -2.27, 32.47], [-6.26, -7.11, 43.33], [-7.6, -4.71, 43.44], [-4.92, -9.51, 43.44], [-4.2, -8.29, 41.23], [-7.02, -8.29, 41.24], [-5.51, -5.92, 41.23], [-6.27, -9.48, 39.07], [-7.67, -7.16, 39.07], [-4.87, -7.06, 39.06], [-6.27, -7.11, 36.88], [-7.68, -4.68, 36.88], [-4.84, -9.55, 36.9], [-4.2, -8.3, 34.76], [-7.01, -8.34, 34.7], [-5.52, -5.91, 34.7], [-6.26, -9.45, 32.45], [-7.58, -7.16, 32.58], [-4.96, -7.12, 32.6]], "largest_force_eV_per_A": 0.076}, "notes_on_the_results": {"warnings": ["The Fermi level has reached r²SCAN's own conduction band, whose carriers hold it back, so the barriers are less sure. The edges are read just behind the relaxed atoms.", "A negative barrier's size isn't reliable, since the edges were corrected after the charge had settled, and the k-mesh misses the band's extremum. It means that there is little or no barrier, and that the other is about the gap.", "The crystals have begun to react or mix, and the values include that. These atoms have lost at least half of their shortest bonds to their own crystal, and are bonded to the other: 1 As of InGaAs₂ (from In to Si)."]}, "run_times": ["structure search with the learned potential PET-MAD and D3 (186 atoms): 285 s on 16 vCPUs (Intel Xeon).", "r²SCAN+rVV10 potentials and edges of a bulk crystal in our DFT code (4 atoms): 6 s on 16 vCPUs (AMD EPYC).", "HSE06 band edges of a bulk crystal in our DFT code (4 atoms): 7 s on 16 vCPUs (AMD EPYC).", "r²SCAN+rVV10 relaxation of a slab in our DFT code, 5 runs (90 to 186 atoms): 96 to 706 s each on 16 vCPUs (Intel Xeon).", "r²SCAN+rVV10 single point of a slab in our DFT code, 2 runs (186 atoms): 398 to 467 s each on 60 vCPUs (Intel Xeon).", "r²SCAN+rVV10 single point of a slab in our DFT code, 3 runs (90 to 96 atoms): 105 to 546 s each on 16 vCPUs (Intel Xeon)."]}